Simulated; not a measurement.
{"series": "Diffusion of the Ni vacancy along interfaces of NiSi2 (fluorite)", "what_changes": "the liner or cap", "about": "These values are gathered from the members' own records, and the series may have further members that aren't given here. A pair of members is compared in the methods that have both. The methods disagree on it if two put it in opposite orders, each by more than any stated margin, and it's otherwise too close to tell if one is within that margin. Signs are counted likewise. A percentage is null where the mean size is within the margin. Agreement between methods doesn't show that they're right.", "quantities": [{"quantity": "migration barrier in the easiest direction, in eV", "methods_and_checks": ["r²SCAN forms and saddles in the DFT code, from a learned potential's search, with the other methods as single points on those structures, scaled to their own lattices. They're at 0 K, with one defect in a small periodic cell. Each migration barrier counts from the lowest state in its own cell, so an interface that binds the mover can have a higher one than the crystal and still carry more. A migration barrier leaves out the cost of forming the defect. Antisites weren't sought beside a guest, while one of the host's own defects stands for any small group that was found with that atom less or more. Guests weren't tried inside the liner or cap. This sort missed its lab check, of activation energies along wires' interfaces. Differences between liners or caps were off by 0.39 eV, or 128% of their measured size. Real liners and caps are often amorphous, and ours are crystals. "], "members": [{"member": "coincidence interface of Si-terminated NiSi2(111) with N-terminated TiN(111)", "note": "At the interface its lowest form is Si on Ni and an empty site of Si, which in r²SCAN is 0.58 eV under the lowest listed one with no antisite. The clean interface already has Si on a site of the crystal's Ni (1.7 Å from the plane) and Ni on a site of the crystal's Si (4.1 Å from the plane). Sites here are named by their atoms in the clean cell. So a guest or vacancy in such an atom's place is really on the other sublattice, and its binding includes that antisite's removal, while the other element in its place restores the crystal's order.", "r²SCAN": 2.55, "PBEsol": 2.31, "RPBE": 2.05}, {"member": "coincidence interface of Si-terminated NiSi2(111) with O-terminated α-quartz SiO2(0001)", "note": "For the Ni vacancy, at the interface: in this narrow cell it can travel through its periodic image, by a closed row of displaced atoms or by leaving a part of itself behind, which is no lone defect's route. Such forms, and the hops whose proposed paths do so, were set aside, though one such form lies 0.07 eV lower in r²SCAN, at the relaxations' settings. For the Ni vacancy, at the interface: in its lowest form the two sides have sheared by 0.4 Å, which one defect couldn't do to a wide interface, so its energy depends on the cell's coverage. The clean interface already has Ni on a site of the crystal's Si (4.9 Å from the plane). Sites here are named by their atoms in the clean cell. So a guest or vacancy in such an atom's place is really on the other sublattice, and its binding includes that antisite's removal, while the other element in its place restores the crystal's order.", "r²SCAN": 3.52, "PBEsol": 3.3, "RPBE": 3.02}, {"member": "coincidence interface of Si-terminated NiSi2(111) with Si-terminated 3C-SiC(111)", "r²SCAN": 1.86, "PBEsol": 1.72, "RPBE": 1.55}, {"member": "coincidence interface of Si-terminated NiSi2(111) with Ta-terminated WC-type TaN(0001)", "r²SCAN": 1.62, "PBEsol": 1.37, "RPBE": 1.15}, {"member": "coincidence interface of Si-terminated NiSi2(111) with Ti-terminated TiN(111)", "note": "For the Ni vacancy, at the interface: at its highest point in either direction the two sides have sheared by 0.4 Å, which one defect couldn't do to a wide interface, so that barrier may depend on the cell's width.", "r²SCAN": 1.57, "PBEsol": 1.44, "RPBE": 1.17}], "agreement": {"margin": 0.05, "all methods": {"on_each_member's_sign": {"agree": 5, "disagree": 0}, "on_each_pair's_order": {"agree": 9, "disagree": 0, "too_close_to_tell": 1}}, "PBEsol against r²SCAN": {"on_each_member's_sign": {"agree": 5, "disagree": 0}, "on_each_pair's_order": {"agree": 9, "disagree": 0, "too_close_to_tell": 1}, "mean_difference": -0.196, "mean_absolute_difference_as_percent_of_the_mean_size": 8.8, "mean_absolute_difference_in_changes_between_members_as_percent_of_their_mean_size": 7.0}, "RPBE against r²SCAN": {"on_each_member's_sign": {"agree": 5, "disagree": 0}, "on_each_pair's_order": {"agree": 9, "disagree": 0, "too_close_to_tell": 1}, "mean_difference": -0.436, "mean_absolute_difference_as_percent_of_the_mean_size": 19.6, "mean_absolute_difference_in_changes_between_members_as_percent_of_their_mean_size": 9.9}}}, {"quantity": "segregation energy of the lowest state, in eV (negative where it's bound)", "methods_and_checks": ["r²SCAN forms and saddles in the DFT code, from a learned potential's search, with the other methods as single points on those structures, scaled to their own lattices. They're at 0 K, with one defect in a small periodic cell. Each migration barrier counts from the lowest state in its own cell, so an interface that binds the mover can have a higher one than the crystal and still carry more. A migration barrier leaves out the cost of forming the defect. Antisites weren't sought beside a guest, while one of the host's own defects stands for any small group that was found with that atom less or more. Guests weren't tried inside the liner or cap. This sort missed its lab check, of activation energies along wires' interfaces. Differences between liners or caps were off by 0.39 eV, or 128% of their measured size. Real liners and caps are often amorphous, and ours are crystals. "], "members": [{"member": "coincidence interface of Si-terminated NiSi2(111) with N-terminated TiN(111)", "note": "At the interface its lowest form is Si on Ni and an empty site of Si, which in r²SCAN is 0.58 eV under the lowest listed one with no antisite. The clean interface already has Si on a site of the crystal's Ni (1.7 Å from the plane) and Ni on a site of the crystal's Si (4.1 Å from the plane). Sites here are named by their atoms in the clean cell. So a guest or vacancy in such an atom's place is really on the other sublattice, and its binding includes that antisite's removal, while the other element in its place restores the crystal's order.", "r²SCAN": -1.88, "PBEsol": -1.68, "RPBE": -1.47}, {"member": "coincidence interface of Si-terminated NiSi2(111) with O-terminated α-quartz SiO2(0001)", "note": "For the Ni vacancy, at the interface: in this narrow cell it can travel through its periodic image, by a closed row of displaced atoms or by leaving a part of itself behind, which is no lone defect's route. Such forms, and the hops whose proposed paths do so, were set aside, though one such form lies 0.07 eV lower in r²SCAN, at the relaxations' settings. For the Ni vacancy, at the interface: in its lowest form the two sides have sheared by 0.4 Å, which one defect couldn't do to a wide interface, so its energy depends on the cell's coverage. The clean interface already has Ni on a site of the crystal's Si (4.9 Å from the plane). Sites here are named by their atoms in the clean cell. So a guest or vacancy in such an atom's place is really on the other sublattice, and its binding includes that antisite's removal, while the other element in its place restores the crystal's order.", "r²SCAN": -1.77, "PBEsol": -1.54, "RPBE": -1.55}, {"member": "coincidence interface of Si-terminated NiSi2(111) with Si-terminated 3C-SiC(111)", "r²SCAN": -0.59, "PBEsol": -0.5, "RPBE": -0.62}, {"member": "coincidence interface of Si-terminated NiSi2(111) with Ta-terminated WC-type TaN(0001)", "r²SCAN": -0.58, "PBEsol": -0.43, "RPBE": -0.46}, {"member": "coincidence interface of Si-terminated NiSi2(111) with Ti-terminated TiN(111)", "note": "For the Ni vacancy, at the interface: at its highest point in either direction the two sides have sheared by 0.4 Å, which one defect couldn't do to a wide interface, so that barrier may depend on the cell's width.", "r²SCAN": -0.4, "PBEsol": -0.37, "RPBE": -0.34}], "agreement": {"margin": 0.05, "all methods": {"on_each_member's_sign": {"agree": 5, "disagree": 0}, "on_each_pair's_order": {"agree": 8, "disagree": 1, "too_close_to_tell": 1}}, "PBEsol against r²SCAN": {"on_each_member's_sign": {"agree": 5, "disagree": 0}, "on_each_pair's_order": {"agree": 9, "disagree": 0, "too_close_to_tell": 1}, "mean_difference": 0.14, "mean_absolute_difference_as_percent_of_the_mean_size": 13.4, "mean_absolute_difference_in_changes_between_members_as_percent_of_their_mean_size": 12.3}, "RPBE against r²SCAN": {"on_each_member's_sign": {"agree": 5, "disagree": 0}, "on_each_pair's_order": {"agree": 8, "disagree": 1, "too_close_to_tell": 1}, "mean_difference": 0.156, "mean_absolute_difference_as_percent_of_the_mean_size": 16.1, "mean_absolute_difference_in_changes_between_members_as_percent_of_their_mean_size": 25.1}}}, {"quantity": "migration barrier in the easiest direction less the perfect crystal's, in eV", "methods_and_checks": ["r²SCAN forms and saddles in the DFT code, from a learned potential's search, with the other methods as single points on those structures, scaled to their own lattices. They're at 0 K, with one defect in a small periodic cell. Each migration barrier counts from the lowest state in its own cell, so an interface that binds the mover can have a higher one than the crystal and still carry more. A migration barrier leaves out the cost of forming the defect. Antisites weren't sought beside a guest, while one of the host's own defects stands for any small group that was found with that atom less or more. Guests weren't tried inside the liner or cap. This sort missed its lab check, of activation energies along wires' interfaces. Differences between liners or caps were off by 0.39 eV, or 128% of their measured size. Real liners and caps are often amorphous, and ours are crystals. "], "members": [{"member": "coincidence interface of Si-terminated NiSi2(111) with N-terminated TiN(111)", "note": "At the interface its lowest form is Si on Ni and an empty site of Si, which in r²SCAN is 0.58 eV under the lowest listed one with no antisite. The clean interface already has Si on a site of the crystal's Ni (1.7 Å from the plane) and Ni on a site of the crystal's Si (4.1 Å from the plane). Sites here are named by their atoms in the clean cell. So a guest or vacancy in such an atom's place is really on the other sublattice, and its binding includes that antisite's removal, while the other element in its place restores the crystal's order.", "r²SCAN": 0.33, "PBEsol": 0.17, "RPBE": 0.21}, {"member": "coincidence interface of Si-terminated NiSi2(111) with O-terminated α-quartz SiO2(0001)", "note": "For the Ni vacancy, at the interface: in this narrow cell it can travel through its periodic image, by a closed row of displaced atoms or by leaving a part of itself behind, which is no lone defect's route. Such forms, and the hops whose proposed paths do so, were set aside, though one such form lies 0.07 eV lower in r²SCAN, at the relaxations' settings. For the Ni vacancy, at the interface: in its lowest form the two sides have sheared by 0.4 Å, which one defect couldn't do to a wide interface, so its energy depends on the cell's coverage. The clean interface already has Ni on a site of the crystal's Si (4.9 Å from the plane). Sites here are named by their atoms in the clean cell. So a guest or vacancy in such an atom's place is really on the other sublattice, and its binding includes that antisite's removal, while the other element in its place restores the crystal's order.", "r²SCAN": 1.29, "PBEsol": 1.15, "RPBE": 1.18}, {"member": "coincidence interface of Si-terminated NiSi2(111) with Si-terminated 3C-SiC(111)", "r²SCAN": -0.37, "PBEsol": -0.42, "RPBE": -0.29}, {"member": "coincidence interface of Si-terminated NiSi2(111) with Ta-terminated WC-type TaN(0001)", "r²SCAN": -0.6, "PBEsol": -0.78, "RPBE": -0.69}, {"member": "coincidence interface of Si-terminated NiSi2(111) with Ti-terminated TiN(111)", "note": "For the Ni vacancy, at the interface: at its highest point in either direction the two sides have sheared by 0.4 Å, which one defect couldn't do to a wide interface, so that barrier may depend on the cell's width.", "r²SCAN": -0.66, "PBEsol": -0.71, "RPBE": -0.68}], "agreement": {"margin": 0.05, "all methods": {"on_each_member's_sign": {"agree": 5, "disagree": 0}, "on_each_pair's_order": {"agree": 9, "disagree": 1}}, "PBEsol against r²SCAN": {"on_each_member's_sign": {"agree": 5, "disagree": 0}, "on_each_pair's_order": {"agree": 9, "disagree": 1}, "mean_difference": -0.116, "mean_absolute_difference_as_percent_of_the_mean_size": 17.8, "mean_absolute_difference_in_changes_between_members_as_percent_of_their_mean_size": 7.7}, "RPBE against r²SCAN": {"on_each_member's_sign": {"agree": 5, "disagree": 0}, "on_each_pair's_order": {"agree": 9, "disagree": 0, "too_close_to_tell": 1}, "mean_difference": -0.052, "mean_absolute_difference_as_percent_of_the_mean_size": 12.9, "mean_absolute_difference_in_changes_between_members_as_percent_of_their_mean_size": 10.1}}}, {"quantity": "activation energy of that mover's dilute flux in the easiest direction less the perfect crystal's, in eV (with the segregation energy counted)", "methods_and_checks": ["r²SCAN forms and saddles in the DFT code, from a learned potential's search, with the other methods as single points on those structures, scaled to their own lattices. They're at 0 K, with one defect in a small periodic cell. Each migration barrier counts from the lowest state in its own cell, so an interface that binds the mover can have a higher one than the crystal and still carry more. A migration barrier leaves out the cost of forming the defect. Antisites weren't sought beside a guest, while one of the host's own defects stands for any small group that was found with that atom less or more. Guests weren't tried inside the liner or cap. This sort missed its lab check, of activation energies along wires' interfaces. Differences between liners or caps were off by 0.39 eV, or 128% of their measured size. Real liners and caps are often amorphous, and ours are crystals. "], "members": [{"member": "coincidence interface of Si-terminated NiSi2(111) with N-terminated TiN(111)", "note": "At the interface its lowest form is Si on Ni and an empty site of Si, which in r²SCAN is 0.58 eV under the lowest listed one with no antisite. The clean interface already has Si on a site of the crystal's Ni (1.7 Å from the plane) and Ni on a site of the crystal's Si (4.1 Å from the plane). Sites here are named by their atoms in the clean cell. So a guest or vacancy in such an atom's place is really on the other sublattice, and its binding includes that antisite's removal, while the other element in its place restores the crystal's order.", "r²SCAN": -1.55, "PBEsol": -1.51, "RPBE": -1.26}, {"member": "coincidence interface of Si-terminated NiSi2(111) with O-terminated α-quartz SiO2(0001)", "note": "For the Ni vacancy, at the interface: in this narrow cell it can travel through its periodic image, by a closed row of displaced atoms or by leaving a part of itself behind, which is no lone defect's route. Such forms, and the hops whose proposed paths do so, were set aside, though one such form lies 0.07 eV lower in r²SCAN, at the relaxations' settings. For the Ni vacancy, at the interface: in its lowest form the two sides have sheared by 0.4 Å, which one defect couldn't do to a wide interface, so its energy depends on the cell's coverage. The clean interface already has Ni on a site of the crystal's Si (4.9 Å from the plane). Sites here are named by their atoms in the clean cell. So a guest or vacancy in such an atom's place is really on the other sublattice, and its binding includes that antisite's removal, while the other element in its place restores the crystal's order.", "r²SCAN": -0.48, "PBEsol": -0.39, "RPBE": -0.37}, {"member": "coincidence interface of Si-terminated NiSi2(111) with Si-terminated 3C-SiC(111)", "r²SCAN": -0.95, "PBEsol": -0.92, "RPBE": -0.91}, {"member": "coincidence interface of Si-terminated NiSi2(111) with Ta-terminated WC-type TaN(0001)", "r²SCAN": -1.18, "PBEsol": -1.21, "RPBE": -1.15}, {"member": "coincidence interface of Si-terminated NiSi2(111) with Ti-terminated TiN(111)", "note": "For the Ni vacancy, at the interface: at its highest point in either direction the two sides have sheared by 0.4 Å, which one defect couldn't do to a wide interface, so that barrier may depend on the cell's width.", "r²SCAN": -1.06, "PBEsol": -1.08, "RPBE": -1.01}], "agreement": {"margin": 0.05, "all methods": {"on_each_member's_sign": {"agree": 5, "disagree": 0}, "on_each_pair's_order": {"agree": 10, "disagree": 0}}, "PBEsol against r²SCAN": {"on_each_member's_sign": {"agree": 5, "disagree": 0}, "on_each_pair's_order": {"agree": 10, "disagree": 0}, "mean_difference": 0.022, "mean_absolute_difference_as_percent_of_the_mean_size": 4.0, "mean_absolute_difference_in_changes_between_members_as_percent_of_their_mean_size": 12.7}, "RPBE against r²SCAN": {"on_each_member's_sign": {"agree": 5, "disagree": 0}, "on_each_pair's_order": {"agree": 10, "disagree": 0}, "mean_difference": 0.104, "mean_absolute_difference_as_percent_of_the_mean_size": 10.0, "mean_absolute_difference_in_changes_between_members_as_percent_of_their_mean_size": 24.9}}}]}